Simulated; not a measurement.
{"formula": "NiB12H12", "space_group": "C2/c", "property": "orbital make-up of the electronic states", "method": {"name": "r²SCAN+rVV10, with Löwdin's projections of the states", "program": "our DFT code", "known_error": "In our tests on 61 crystals, our DFT code and VASP agreed within 0.05 eV on a centre and 1 point on a share nine times in ten, but another choice of orbitals often changes a share by 10 to 60% of itself, and typically moves a centre by 0.1 eV, or by 0.3 for an early metal's d and 0.7 for a metal's p."}, "notes": ["Our DFT code projects the states on free atoms' orbitals, made orthogonal by Löwdin's method, and our own script averages over energy, so counts and shares are approximate.", "A shell's centre is the mean energy of the middle 80% of its filled states, over all its element's atoms, and its marks are the means around their 10% and 90% points. Its count includes its share of the bonds, so a formally empty shell has one too.", "Energies are from the valence-band top, and states are counted down to −12 eV, or −17 for B 2p. A shell may have gaps between its marks, so its centre is a mean and needn't be a level. Weight in a distant band can pull a mark far out, and the centre too.", "The shares of the highest filled and the lowest empty state are means over any states that are degenerate with them. Those within 0.3 eV can differ, since a flatter band nearby can outweigh that state.", "The rest of the states lies in shells that aren't named, such as most elements' outer s, or in no orbital, as between the atoms. Most metals' empty p shells aren't projected on, so their neighbours' counts and shares take in part of that weight.", "The remaining notes are on the crystal's structure and ground state.", "Without a U, the gap in r²SCAN+rVV10 of a compound with moments on an open d shell can be several times too narrow.", "r²SCAN+rVV10 can choose the wrong magnetic order, or give one to a crystal that really has none."], "caution": "The crystal's structure or ground state is in some doubt; see the notes after the results.", "structure": {"cell": {"a": 6.527, "b": 12.419, "c": 11.524, "beta": 98.49}, "sites": [["Ni", "4e", 0, 0.169, 0.25], ["B", "8f", 0.01, 0.3308, 0.6011], ["B", "8f", 0.0677, 0.4495, 0.8247], ["B", "8f", 0.0674, 0.2121, 0.8247], ["B", "8f", 0.1861, 0.2595, 0.7056], ["B", "8f", 0.1858, 0.4021, 0.7053], ["B", "8f", 0.2207, 0.3309, 0.8399], ["H", "8f", 0.0231, 0.3313, 0.4997], ["H", "8f", 0.1207, 0.4702, 0.3763], ["H", "8f", 0.1195, 0.1315, 0.8761], ["H", "8f", 0.1043, 0.1686, 0.103], ["H", "8f", 0.1611, 0.0525, 0.3232], ["H", "8f", 0.1609, 0.2859, 0.3228]], "relaxed_in": "r²SCAN+rVV10", "starting_structure": "a guess, made by putting other elements into another crystal's structure, and relaxing or resizing it with learned potentials"}, "values": {"filled_shells": {"Ni 3d": {"electrons_per_atom": 8.4, "centre_eV": -2.45, "lower_mark_eV": -5.0, "upper_mark_eV": -0.6}, "B 2p": {"electrons_per_atom": 2.4, "centre_eV": -3.29, "lower_mark_eV": -9.1, "upper_mark_eV": -0.7}, "H 1s": {"electrons_per_atom": 0.9, "centre_eV": -3.37, "lower_mark_eV": -6.9, "upper_mark_eV": -0.8}}, "shares_within_0.3_eV_of_the_valence_band_top_percent": {"B 2p": 50, "Ni 3d": 35, "H 1s": 14, "the rest": 1}, "shares_within_0.3_eV_of_the_conduction_band_bottom_percent": {"Ni 3d": 71, "B 2p": 16, "H 1s": 11, "the rest": 2}, "shares_of_the_highest_filled_state_percent": {"B 2p": 52, "Ni 3d": 31, "H 1s": 16, "the rest": 1}, "shares_of_the_lowest_empty_state_percent": {"Ni 3d": 77, "B 2p": 13, "H 1s": 8, "the rest": 3}, "other_spins_edge_below_the_valence_band_top_eV": 0.26, "other_spins_edge_above_the_conduction_band_bottom_eV": 3.7, "top_and_bottom_have_opposite_spins": false}, "ground_state": {"method": "r²SCAN+rVV10", "program": "our DFT code", "energy_above_hull_meV_per_atom": 0, "magnetic_order": "ferromagnetic", "kind_of_order_is_decided_in_this_method": false}, "notes_on_the_results": {"notes": ["The remaining notes are on the crystal's structure and ground state.", "The magnetic order is undecided, since the lowest states are too close to rank with confidence."]}, "run_times": {"this_property": ["Our DFT code, r²SCAN+rVV10 single point with density of states (50 atoms, 75 k-points, 500-point k-mesh for the density of states, spin-polarised): 4.0 min on 16 vCPUs (Intel Xeon)."]}}